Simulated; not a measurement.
{"material": "amorphous Al₅₅Y₄₀Si₅ oxide", "family": "silicate, aluminate and oxynitride glasses", "design": {"Al": 55, "Mg": 0, "Sr": 0, "La": 0, "Y": 40, "Sc": 0, "Ta": 0, "Ti": 0, "nitrogen": 0}, "nominal_atomic_percent": {"Al": 21.78, "Y": 15.84, "Si": 1.98, "O": 60.4}, "method": "One small cell of this glass, which a learned potential quenched from the melt. r²SCAN in the DFT code relaxed the atoms without spin, in a cell whose volume the potential had set, and HSE06 was run on the result. A gap lies between a cell's highest filled and lowest empty levels at Γ, so tail and defect states count. The formation energy is from the elements' crystals and O₂ and N₂ molecules, with no correction. The quench is many orders of magnitude faster than any real melt's, and the glass has no hydrogen or pores, so a deposited film may be denser or lighter. This composition may crystallise or unmix when it is really melted.", "check_against_measurements": "None of these values has been checked against measurements.", "atoms_in_the_cell": {"Al": 18, "O": 49, "Si": 2, "Y": 12}, "shows_crystalline_order": false, "formation_energy_ev_per_atom": -3.372, "r2scan_gap_ev": 4.13, "hse06_gap_ev": 5.174, "relaxation": {"converged": true, "steps": 6, "energy_change_ev": -0.058, "largest_force_left_ev_per_angstrom": 0.042}, "structure_from_the_learned_potential": {"cubic_cell_side_angstrom": 10.09, "positions_angstrom": {"Al": [[5.265, 3.909, 9.336], [7.575, 0.483, 6.17], [7.836, 5.406, 7.512], [2.306, 2.84, 8.932], [2.081, 0.163, 7.905], [2.144, 7.926, 9.58], [7.215, 3.462, 5.178], [0.927, 5.702, 7.689], [0.536, 6.03, 5.064], [4.702, 2.067, 7.164], [3.76, 2.454, 1.636], [2.77, 5.594, 3.561], [3.178, 5.812, 0.956], [4.755, 9.522, 5.437], [7.706, 1.694, 8.879], [2.903, 7.476, 6.486], [7.459, 8.084, 1.087], [9.69, 4.231, 9.498]], "O": [[3.463, 2.112, 5.876], [8.156, 1.964, 5.454], [2.847, 2.166, 3.196], [2.227, 6.916, 4.866], [1.038, 1.401, 4.908], [8.501, 9.226, 5.512], [5.264, 3.291, 0.981], [6.033, 2.147, 8.516], [9.074, 7.988, 0.315], [6.52, 4.923, 8.567], [1.838, 9.109, 6.586], [8.897, 2.939, 8.659], [3.638, 8.575, 0.134], [3.262, 10.016, 4.499], [0.974, 4.69, 6.209], [5.648, 3.584, 6.087], [7.463, 0.948, 0.336], [4.497, 5.563, 9.958], [6.206, 5.734, 4.708], [3.772, 6.663, 2.458], [1.022, 5.113, 3.505], [8.332, 4.476, 6.105], [7.309, 6.595, 2.085], [3.76, 0.68, 8.184], [2.273, 6.888, 8.11], [9.566, 7.1, 4.019], [2.942, 4.361, 1.92], [4.64, 0.789, 1.686], [1.661, 6.668, 0.636], [5.8, 0.673, 6.158], [9.681, 4.44, 1.11], [9.478, 1.622, 2.181], [8.19, 0.344, 7.827], [7.903, 9.235, 2.394], [7.311, 7.081, 7.219], [4.411, 8.387, 6.725], [1.327, 1.747, 7.912], [2.333, 2.25, 0.528], [1.118, 9.328, 9.201], [3.887, 3.33, 8.347], [0.148, 7.029, 6.567], [1.262, 4.29, 8.86], [6.359, 8.358, 9.846], [6.887, 3.354, 3.439], [1.284, 9.068, 2.557], [4.202, 5.894, 6.614], [9.312, 5.697, 8.543], [5.483, 8.791, 4.014], [4.012, 4.619, 4.275]], "Si": [[2.669, 1.474, 4.666], [4.96, 4.997, 5.53]], "Y": [[9.98, 9.91, 1.123], [10.066, 2.766, 6.485], [7.28, 1.368, 2.415], [7.367, 7.669, 4.286], [9.85, 6.45, 1.894], [5.753, 5.01, 2.509], [8.993, 8.252, 7.947], [3.624, 8.949, 2.476], [5.188, 0.161, 9.758], [5.343, 6.946, 8.367], [0.938, 3.133, 2.324], [0.61, 9.068, 4.742]]}}, "structure_relaxed_by_dft": {"cubic_cell_side_angstrom": 10.09, "positions_angstrom": {"Al": [[5.259, 3.896, 9.357], [7.571, 0.497, 6.161], [7.828, 5.391, 7.514], [2.295, 2.838, 8.943], [2.083, 0.168, 7.892], [2.154, 7.925, 9.576], [7.22, 3.477, 5.175], [0.922, 5.708, 7.698], [0.526, 6.05, 5.076], [4.693, 2.082, 7.168], [3.758, 2.424, 1.632], [2.772, 5.593, 3.57], [3.168, 5.812, 0.964], [4.748, 9.511, 5.435], [7.703, 1.698, 8.87], [2.904, 7.49, 6.485], [7.474, 8.1, 1.073], [9.687, 4.239, 9.513]], "O": [[3.446, 2.13, 5.881], [8.158, 1.983, 5.471], [2.861, 2.146, 3.194], [2.22, 6.924, 4.878], [1.04, 1.43, 4.896], [8.482, 9.237, 5.486], [5.273, 3.258, 0.998], [6.029, 2.143, 8.516], [9.085, 7.996, 0.302], [6.517, 4.925, 8.591], [1.833, 9.116, 6.575], [8.893, 2.947, 8.662], [3.661, 8.534, 0.121], [3.249, 10.019, 4.507], [0.982, 4.704, 6.212], [5.662, 3.595, 6.094], [7.48, 0.928, 0.314], [4.506, 5.542, 9.993], [6.216, 5.726, 4.709], [3.746, 6.671, 2.463], [1.019, 5.117, 3.518], [8.347, 4.474, 6.11], [7.318, 6.619, 2.093], [3.754, 0.686, 8.175], [2.275, 6.889, 8.103], [9.569, 7.109, 4.015], [2.942, 4.362, 1.925], [4.627, 0.761, 1.658], [1.657, 6.671, 0.626], [5.798, 0.669, 6.128], [9.68, 4.44, 1.128], [9.492, 1.619, 2.184], [8.173, 0.341, 7.819], [7.916, 9.249, 2.378], [7.294, 7.066, 7.226], [4.411, 8.389, 6.736], [1.314, 1.746, 7.927], [2.301, 2.238, 0.54], [1.143, 9.329, 9.197], [3.878, 3.328, 8.37], [0.124, 7.037, 6.578], [1.256, 4.288, 8.87], [6.381, 8.341, 9.828], [6.915, 3.357, 3.434], [1.273, 9.057, 2.537], [4.208, 5.887, 6.615], [9.308, 5.686, 8.538], [5.463, 8.771, 4.007], [4.033, 4.62, 4.261]], "Si": [[2.674, 1.48, 4.67], [4.967, 4.995, 5.531]], "Y": [[10.006, 9.933, 1.091], [10.066, 2.78, 6.5], [7.319, 1.378, 2.385], [7.359, 7.67, 4.27], [9.864, 6.469, 1.898], [5.749, 4.998, 2.515], [8.958, 8.249, 7.95], [3.625, 8.949, 2.478], [5.197, 0.146, 9.73], [5.328, 6.921, 8.398], [0.946, 3.134, 2.347], [0.609, 9.074, 4.731]]}}, "run_times": ["a learned potential's quench at 7 K/ps in LAMMPS, 4 melts to a run, 4 runs (399 atoms): 2,610 to 3,578 s each on 4 vCPUs (AMD EPYC).", "a learned potential's quench of 6 small cells in LAMMPS (81 atoms): 342 s on 4 vCPUs (AMD EPYC).", "r²SCAN relaxation, 6 runs (78 to 81 atoms): 29 to 83 s each on 16 vCPUs (Intel Xeon).", "r²SCAN single point, 6 runs (78 to 81 atoms): 7 to 22 s each on 16 vCPUs (Intel Xeon).", "HSE06 single point, 6 runs (78 to 81 atoms): 17 to 30 s each on 16 vCPUs (Intel Xeon)."]}